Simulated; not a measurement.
{"reaction": "MoF6 + Al(C2H5)3 → Mo(C2H5)F5 + Al(C2H5)2F", "what": "Exchange of ligands in the gas: F on Mo changes places with C2H5 on the Al of Al(C2H5)3.", "about": "One reaction of two uncharged molecules in the gas. The first is a precursor for atomic layer or chemical vapour deposition, a fragment of one or the product of its earlier exchanges, and the other a co-reactant, etchant, by-product or radical that it may meet. Such reactions run where doses overlap, and are only analogues of those on a surface. The reaction was listed by rule, so the same pair may react faster in another way, and its molecules may never have been made. Each is taken as a monomer, though some, such as BH3 and many of Al's, dimerise. Formulas show which atoms are joined, and no multiple bonds.", "method": {"program": "PySCF 2.15.1, in Gaussian basis sets with density fitting. Elements beyond Kr have scalar-relativistic core potentials, and lighter ones no relativity.", "search": "The learned potential OrbMol-v2 searched each molecule's shapes, conformers and spins. It sought the path from random guesses with the bonds half made, and by drawing the free molecules together, and followed each saddle down on both sides. Isomers of one complex are taken to interconvert freely.", "structures": "The lowest few forms of each molecule and the lowest path's saddles were relaxed in ωB97X-D3(BJ), in def2-TZVP with def2-SVP on C and H. So were that path's intermediates, and the reactants' complex and the deepest one where the potential binds them by over 34 kJ/mol, in one whole spin. That functional also gave the harmonic vibrations (by finite differences), the dipoles, the Mayer bond orders and the Hirshfeld charges, whose free atoms are spherical, spin-restricted Hartree–Fock ones.", "energies": "Single points on those structures in def2-TZVPD, with no counterpoise correction. ωB97M-V is the main method, and each molecule has the spin that is lowest in it. Open shells are unrestricted, and so is a singlet saddle, pair's complex or molecule with a partly filled d shell, where ωB97X-D3(BJ) finds that lower. Those states were tested for stability only in that functional, from which the others start. The d⁰ molecules of Cr, Ru and Os were tested too, unless a doubt says otherwise, but are taken as open shells only where all four functionals prefer that by 8 kJ/mol or more, since exact exchange favours it. Other singlet molecules are restricted and untested. r²SCAN has no exact exchange, and usually puts barriers too low. Spin–orbit coupling is left out, but for the levels of free O, OH and halogen atoms, which are from separate first-order PBE0 runs in our DFT code.", "CCSD(T)": "On restricted Hartree–Fock orbitals with a frozen core, in def2-TZVPP, plus MP2's change on going to def2-QZVPP. It isn't extrapolated to a complete basis. Transition metals' outer s and p shells, and the d shells of Ga to Br and In to I, are correlated in these valence bases with no counterpoise correction, which overbinds their saddles and complexes (by up to 26 kJ/mol, or 39%, in a few tests in MP2).", "thermal_terms": "Ideal gases at 1 bar, of rigid rotors with unscaled harmonic vibrations, each in one conformer. The entropy of modes under about 100 cm⁻¹ is damped by Grimme's formula. All the methods share these terms.", "rates": "Transition-state theory from the free reactants over each saddle, with Eckart's tunnelling. That is in series with their meeting, as hard spheres 5 Å across, and with the products' parting, by detailed balance with such a meeting (or for a single product, with its falling apart at kT/h). They're forward rates, in the limit of high pressure, with any complex in a steady state. An error of 10 kJ/mol changes one eightfold at 300 °C. The shared entropies' error can be tenfold too, and isn't in the spread."}, "known_errors": ["Against measurements on small molecules, ωB97M-V missed three of our five marks. Its reaction enthalpies are off by 7 kJ/mol on average (8%) in 27 cases with no transition metal, which passed, and by 20 (24%) in 14 with one, which missed. Its 16 rates of abstraction are off threefold on average, which passed. Its 12 other rates are off twentyfold, and their changes between like cases by 106%, which missed. The worst are its only two of transition metals: Ti(NMe2)4 with NH3 is ten million times too slow, for no known reason, and Fe(CO)4 with H2, which changes spin, 20,000 times too fast. Its 20 activation energies are off by 7 kJ/mol (42%), which missed. In that order CCSD(T), which lacks that Ti case, is off by 6%, 16%, elevenfold, eightfold and 21%. Four more cases have no calculated rate. Nearly all the rates are of silanes and germanes, and none is of Mo, W, Ru, Rh or Ir, nor of an exchange between centres, a silylation, an addition to an oxo or a transfer of O.", "In 47 random cases with a rate, most of them small, a separate search from other random starts gave one over ten times higher in 1 (2%), by 300,000 times, and over ten times lower in 2.", "DFT refines only the potential's lowest saddle for a stage, unless that fails. "], "molecules": {"MoF6": {"spin": "singlet", "reacting_bonds": ["Mo–F 1.82 Å, order 0.97"], "charges_e": ["Mo +1.15"], "dipole_D": 0.0, "symmetry_number": 24}, "Al(C2H5)3": {"spin": "singlet", "reacting_bonds": ["Al–C 1.96 Å, order 1.03"], "charges_e": ["Al +0.57"], "dipole_D": 0.0, "symmetry_number": 3}, "Mo(C2H5)F5": {"spin": "singlet", "reacting_bonds": ["Mo–C 2.13 Å, order 1.06"], "charges_e": ["Mo +1.05"], "dipole_D": 3.16, "symmetry_number": 1}, "Al(C2H5)2F": {"spin": "singlet", "reacting_bonds": ["Al–F 1.67 Å, order 1.06"], "charges_e": ["Al +0.63"], "dipole_D": 1.93, "symmetry_number": 1}}, "reaction_enthalpy_at_298_K_kJ_mol": {"ωB97M-V": -103.2, "PW6B95-D3(BJ)": -107.5, "PBE0-D3(BJ)": -96.2, "r²SCAN-D4": -83.1, "CCSD(T)": -117.3, "range": "34.2 kJ/mol, 34% of their mean size", "signs": "agree"}, "of_which_zero_point_kJ_mol": 5.5, "reaction_entropy_at_298_K_J_mol_K": 25.8, "ωB97M-V_reaction_free_energy_at_1_bar_kJ_mol": {"100 °C": -113.0, "200 °C": -116.0, "300 °C": -118.9, "400 °C": -121.9}, "paths": [{"whole_spin": "singlet", "tries": 208, "path": "The lowest found. A lower one may exist.", "stages": [{"imaginary_mode_cm-1": "122i", "enthalpy_over_the_free_reactants_at_298_K_kJ_mol": {"ωB97M-V": 5.6, "PW6B95-D3(BJ)": -16.5, "PBE0-D3(BJ)": -7.5, "r²SCAN-D4": -24.1, "range": "29.7 kJ/mol, 221% of their mean size", "signs": "differ"}, "of_which_zero_point_kJ_mol": 6.6, "entropy_at_298_K_J_mol_K": -180.3, "parting": ["Mo–F 1.93 Å, order 0.61", "Al–C 1.99 Å, order 0.93"], "forming": ["Mo–C 3.43 Å, order 0.14", "Al–F 1.99 Å, order 0.26"], "charge_on_the_first_reactants_atoms_e": 0.2, "structure_Å": "Mo 0.00 0.00 0.00; F -1.69 -0.50 -0.45; F 0.55 -1.39 1.01; F 0.30 -0.87 -1.57; F -0.08 1.68 -0.64; F -0.85 0.59 1.49; F 1.89 0.29 -0.21; Al 2.99 1.28 1.13; C 4.27 -0.12 1.63; H 5.09 -0.11 0.90; H 4.73 0.20 2.59; C 3.71 -1.54 1.79; H 4.49 -2.27 2.11; H 3.30 -1.92 0.84; H 2.90 -1.59 2.53; C 3.57 2.81 0.04; H 3.94 2.44 -0.94; H 4.46 3.23 0.54; C 2.53 3.93 -0.19; H 2.15 4.32 0.77; H 2.95 4.79 -0.74; H 1.66 3.57 -0.76; C 1.60 1.74 2.49; H 2.21 2.58 2.89; H 0.68 2.24 2.15; C 1.33 0.75 3.63; H 0.72 -0.11 3.31; H 2.27 0.34 4.03; H 0.80 1.22 4.47"}], "lowest_complexes_found": [{"what": "the products' complex", "enthalpy_over_the_free_reactants_at_298_K_kJ_mol": {"ωB97M-V": -203.4, "PW6B95-D3(BJ)": -209.8, "PBE0-D3(BJ)": -182.4, "r²SCAN-D4": -184.0, "range": "27.4 kJ/mol, 14% of their mean size", "signs": "agree"}, "entropy_at_298_K_J_mol_K": -192.3, "parting": ["Mo–F 2.15 Å, order 0.43", "Al–C 3.49 Å, order 0.00"], "forming": ["Mo–C 2.14 Å, order 1.09", "Al–F 1.81 Å, order 0.57"], "other_bonds_between_the_two": ["Mo–H 2.40 Å, order 0.12", "F–Al 1.82 Å, order 0.54"], "charge_on_the_first_reactants_atoms_e": -0.15}, {"what": "the reactants' complex", "enthalpy_over_the_free_reactants_at_298_K_kJ_mol": {"ωB97M-V": -22.2, "PW6B95-D3(BJ)": -32.0, "PBE0-D3(BJ)": -27.7, "r²SCAN-D4": -39.8, "range": "17.6 kJ/mol, 58% of their mean size", "signs": "agree"}, "entropy_at_298_K_J_mol_K": -145.9, "parting": ["Mo–F 1.86 Å, order 0.75", "Al–C 1.97 Å, order 1.03"], "forming": ["Mo–C 4.28 Å, order 0.00", "Al–F 2.24 Å, order 0.10"], "charge_on_the_first_reactants_atoms_e": 0.19}]}], "rates": {"°C": [100, 200, 300, 400], "log10_rate_constant_cm3_per_molecule_and_s": {"ωB97M-V": [-16.6, -16.3, -16.1, -15.9], "PW6B95-D3(BJ)": [-13.6, -13.9, -14.1, -14.2], "PBE0-D3(BJ)": [-14.8, -14.9, -14.9, -14.9], "r²SCAN-D4": [-12.5, -13.0, -13.4, -13.6], "range": [4.1, 3.3, 2.7, 2.3]}, "ωB97M-V_log10_chance_per_collision": [-7.1, -6.8, -6.6, -6.4], "ωB97M-V_limited_at_300_°C_by": "a saddle", "ωB97M-V_tunnelling_factor_at_the_highest_saddle": [1.0, 1.0, 1.0, 1.0]}, "run_times": ["search over shapes, conformers and spins, with the learned potential OrbMol-v2, 4 runs (7 to 22 atoms): 24 to 98 s each on 4 vCPUs (AMD EPYC, Intel Xeon).", "ωB97X-D3(BJ) relaxations and vibrations, and single points in four functionals, in PySCF, 4 runs (7 to 22 atoms): 222 to 1,177 s each on 8 vCPUs (AMD EPYC, Intel Xeon).", "search for a reaction's path, with the learned potential OrbMol-v2, 2 runs (29 atoms): 771 to 1,136 s each on 16 vCPUs (AMD EPYC, Intel Xeon).", "ωB97X-D3(BJ) saddle search and vibrations, and single points in four functionals, in PySCF (29 atoms): 5,454 s on 16 vCPUs (AMD EPYC).", "ωB97X-D3(BJ) relaxation of a complex, its vibrations, and single points in four functionals, in PySCF, 2 runs (29 atoms): 5,461 to 5,639 s each on 16 vCPUs (AMD EPYC).", "CCSD(T) in a triple-zeta basis, and MP2 in that and a quadruple-zeta one, in PySCF, 2 runs (7 to 16 atoms): 585 to 998 s each on 16 vCPUs (AMD EPYC).", "CCSD(T) in a triple-zeta basis, and MP2 in that and a quadruple-zeta one, in PySCF, 2 runs (13 to 22 atoms): 1,993 to 2,145 s each on 32 vCPUs (AMD EPYC, Intel Xeon)."]}